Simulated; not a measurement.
{"formula": "FrNbF6", "space_group": "P4_2/mcm", "property": "effective masses", "method": {"name": "r²SCAN without spin–orbit coupling or phonons, as the bare bands' conductivity masses, averaged over each edge's carriers at 300 K", "program": "The DFT code and BoltzTraP2 26.3.1"}, "notes": ["A carrier's mass is the harmonic mean over directions.", "The distance to the next band is the least at one k-point, among the states within 0.1 eV of the edge.", "A density-of-states mass gives the effective density of states at 300 K, and can lie under the conductivity mass where a band isn't parabolic.", "Spin–orbit coupling on its heavy atoms can change the masses markedly.", "Values are capped at 50 mₑ. A heavier mass is only rough, and the interpolation's noise can make it far too light.", "The remaining notes are on the crystal's structure and ground state.", "Rough estimates, from structures that learned potentials relaxed, put some other structures of this formula higher, and DFT didn't calculate them.", "Nearly all the compounds of Fr from which the hull is built are copies of like elements' compounds, so a missing competing phase is likelier than usual.", "The gap of a halide in r²SCAN is typically 25 to 35% too narrow, by our tests.", "With spin–orbit coupling a gap in r²SCAN is usually too narrow, so it needn't be nearer the real one than the gap without."], "caution": "Some of these results are doubtful; see the notes after them.", "values": {"electron_mass_mₑ": "over 50", "electron_masses_by_direction_mₑ": {"in the ab plane": "over 50", "along c": "over 50"}, "electron_density_of_states_mass_mₑ": 26, "effective_density_of_conduction_states_at_300_K_per_cm3": 3.3e+21, "conduction_bottom_at": "Γ", "distance_to_the_next_conduction_band_eV": 0.0, "hole_mass_mₑ": 10, "hole_masses_by_direction_mₑ": {"in the ab plane": 16, "along c": 5.7}, "hole_density_of_states_mass_mₑ": 12, "effective_density_of_valence_states_at_300_K_per_cm3": 9.9e+20, "valence_top_at": "X", "distance_to_the_next_valence_band_eV": 0.0}, "structure": {"cell": {"a": 5.792, "c": 10.438}, "sites": [["Fr", "2b", 0, 0, 0.25], ["Nb", "2c", 0.5, 0.5, 0], ["F", "4i", 0.2665, 0.2665, 0], ["F", "8o", 0.3355, 0.3355, 0.3714]], "relaxed_in": "r²SCAN", "starting_structure": "a guess, made by putting other elements into another crystal's structure, with its cell estimated from like compounds, by learned potentials and a fit to DFT's volumes"}, "ground_state": {"method": "r²SCAN", "program": "dft", "energy_above_hull_meV_per_atom": 0, "magnetic_order": "none"}, "notes_on_the_results": {"notes": ["Electrons, whose edge lies at Γ: 65 mₑ in the ab plane and 55 along c, with a harmonic mean of 61. Their density-of-states mass, with all bands and valleys, is 25.8 mₑ. At the edge's own wavevector, the next band lies 0.08 eV higher. Among the states within 0.1 eV of the edge, that vertical distance falls to zero."], "on_the_method": {"known_error": "We have no test on bands as narrow as its electrons' and holes', whose masses depend strongly on the functional, and whose real carriers often hop as small polarons."}}, "run_times": {"this_property": ["r²SCAN single point with band energies, 2 runs (16 atoms, 36 k-points): 18 s (bands at 24 k-points) and 18 s (bands at 20 k-points) on 4 vCPUs (AMD EPYC).", "r²SCAN single point with band energies, 3 runs (16 atoms, 36 k-points): from 15 s (bands at 124 k-points) to 33 s (bands at 320 k-points) on 16 vCPUs (AMD EPYC), summing to 79 s.", "BoltzTraP2, band interpolation and Boltzmann transport (16 atoms, 16 bands, 132 irreducible k-points): 4 s on 4 vCPUs (AMD EPYC).", "Together these used 24 vCPU-minutes."]}}